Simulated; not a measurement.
{"reaction": "Co(CO)3 + N2H4 → Co(NH2)2(CO)3", "what": "Oxidative addition in the gas: the metal inserts into the N–NH2 bond of N2H4.", "about": "One reaction of two uncharged molecules in the gas. The first is a precursor for atomic layer or chemical vapour deposition, a fragment of one or the product of its earlier exchanges, and the other a co-reactant, etchant, by-product or radical that it may meet. Such reactions run where doses overlap, and are only analogues of those on a surface. The reaction was listed by rule, so the same pair may react faster in another way, and its molecules may never have been made. Each is taken as a monomer, though some, such as BH3 and many of Al's, dimerise. Formulas show which atoms are joined, and no multiple bonds.", "method": {"program": "PySCF 2.15.1, in Gaussian basis sets with density fitting. Elements beyond Kr have scalar-relativistic core potentials, and lighter ones no relativity.", "search": "The learned potential OrbMol-v2 searched each molecule's shapes, conformers and spins. It sought the path from random guesses with the bonds half made, and by drawing the free molecules together, and followed each saddle down on both sides. Isomers of one complex are taken to interconvert freely.", "structures": "The lowest few forms of each molecule and the lowest path's saddles were relaxed in ωB97X-D3(BJ), in def2-TZVP with def2-SVP on C and H. So were that path's intermediates, and the reactants' complex and the deepest one where the potential binds them by over 34 kJ/mol, in one whole spin. That functional also gave the harmonic vibrations (by finite differences), the dipoles, the Mayer bond orders and the Hirshfeld charges, whose free atoms are spherical, spin-restricted Hartree–Fock ones.", "energies": "Single points on those structures in def2-TZVPD, with no counterpoise correction. ωB97M-V is the main method, and each molecule has the spin that is lowest in it. Open shells are unrestricted, and so is a singlet saddle, pair's complex or molecule with a partly filled d shell, where ωB97X-D3(BJ) finds that lower. Those states were tested for stability only in that functional, from which the others start. The d⁰ molecules of Cr, Ru and Os were tested too, unless a doubt says otherwise, but are taken as open shells only where all four functionals prefer that by 8 kJ/mol or more, since exact exchange favours it. Other singlet molecules are restricted and untested. r²SCAN has no exact exchange, and usually puts barriers too low. Spin–orbit coupling is left out, but for the levels of free O, OH and halogen atoms, which are from separate first-order PBE0 runs in our DFT code.", "CCSD(T)": "On restricted Hartree–Fock orbitals with a frozen core, in def2-TZVPP, plus MP2's change on going to def2-QZVPP. It isn't extrapolated to a complete basis. Transition metals' outer s and p shells, and the d shells of Ga to Br and In to I, are correlated in these valence bases with no counterpoise correction, which overbinds their saddles and complexes (by up to 26 kJ/mol, or 39%, in a few tests in MP2).", "thermal_terms": "Ideal gases at 1 bar, of rigid rotors with unscaled harmonic vibrations, each in one conformer. The entropy of modes under about 100 cm⁻¹ is damped by Grimme's formula. All the methods share these terms.", "rates": "Transition-state theory from the free reactants over each saddle, with Eckart's tunnelling. That is in series with their meeting, as hard spheres 5 Å across, and with the products' parting, by detailed balance with such a meeting (or for a single product, with its falling apart at kT/h). They're forward rates, in the limit of high pressure, with any complex in a steady state. An error of 10 kJ/mol changes one eightfold at 300 °C. The shared entropies' error can be tenfold too, and isn't in the spread."}, "known_errors": ["Against measurements on small molecules, ωB97M-V missed three of our five marks. Its reaction enthalpies are off by 7 kJ/mol on average (8%) in 27 cases with no transition metal, which passed, and by 20 (24%) in 14 with one, which missed. Its 16 rates of abstraction are off threefold on average, which passed. Its 12 other rates are off twentyfold, and their changes between like cases by 106%, which missed. The worst are its only two of transition metals: Ti(NMe2)4 with NH3 is ten million times too slow, for no known reason, and Fe(CO)4 with H2, which changes spin, 20,000 times too fast. Its 20 activation energies are off by 7 kJ/mol (42%), which missed. In that order CCSD(T), which lacks that Ti case, is off by 6%, 16%, elevenfold, eightfold and 21%. Four more cases have no calculated rate. Nearly all the rates are of silanes and germanes, and none is of Mo, W, Ru, Rh or Ir, nor of an exchange between centres, a silylation, an addition to an oxo or a transfer of O.", "In 47 random cases with a rate, most of them small, a separate search from other random starts gave one over ten times higher in 1 (2%), by 300,000 times, and over ten times lower in 2.", "DFT refines only the potential's lowest saddle for a stage, unless that fails. "], "molecules": {"Co(CO)3": {"spin": "doublet", "charges_e": ["Co +0.06"], "dipole_D": 0.0, "symmetry_number": 6}, "N2H4": {"spin": "singlet", "reacting_bonds": ["N–N 1.42 Å, order 1.08"], "charges_e": ["N -0.23"], "dipole_D": 2.04, "symmetry_number": 2}, "Co(NH2)2(CO)3": {"spin": "doublet", "reacting_bonds": ["Co–N 1.85 Å, order 1.01", "Co–N 1.94 Å, order 0.87"], "charges_e": ["Co +0.10"], "dipole_D": 2.41, "symmetry_number": 1}}, "the_parted_bond_in_the_product": "N–N 2.56 Å, order 0.03", "reaction_enthalpy_at_298_K_kJ_mol": {"ωB97M-V": -65.1, "PW6B95-D3(BJ)": -57.2, "PBE0-D3(BJ)": -51.3, "r²SCAN-D4": -91.6, "CCSD(T)": -104.3, "range": "53.0 kJ/mol, 72% of their mean size", "signs": "agree"}, "of_which_zero_point_kJ_mol": -3.4, "reaction_entropy_at_298_K_J_mol_K": -145.2, "ωB97M-V_reaction_free_energy_at_1_bar_kJ_mol": {"100 °C": -10.7, "200 °C": 3.6, "300 °C": 17.6, "400 °C": 31.2}, "paths": [{"whole_spin": "doublet", "tries": 256, "path": "The lowest found. A lower one may exist.", "stages": [{"saddle_between": "the reactants' complex and the product, by descents in DFT", "imaginary_mode_cm-1": "2144i", "enthalpy_over_the_free_reactants_at_298_K_kJ_mol": {"ωB97M-V": 100.7, "PW6B95-D3(BJ)": 93.5, "PBE0-D3(BJ)": 89.4, "r²SCAN-D4": 24.2, "CCSD(T)": 45.0, "range": "76.5 kJ/mol, 108% of their mean size", "signs": "agree"}, "of_which_zero_point_kJ_mol": -0.2, "entropy_at_298_K_J_mol_K": -163.1, "parting": ["N–N 1.85 Å, order 0.64"], "forming": ["Co–N 1.97 Å, order 0.51", "Co–N 1.97 Å, order 0.59"], "charge_on_the_first_reactants_atoms_e": -0.14, "spin_on_them": 0.52, "structure_Å": "Co 0.00 0.00 0.00; C 0.52 0.58 -1.65; O 0.88 0.90 -2.69; C 1.11 -1.22 0.78; O 1.83 -2.00 1.21; C -1.26 -1.20 -0.59; O -2.07 -1.93 -0.93; N -1.16 1.13 1.12; H -1.58 2.00 0.82; H -1.26 1.03 2.13; N 0.63 1.57 1.01; H 0.55 2.52 0.69; H 0.87 1.56 2.00"}], "lowest_complexes_found": [{"what": "the reactants' complex", "enthalpy_over_the_free_reactants_at_298_K_kJ_mol": {"ωB97M-V": -67.3, "PW6B95-D3(BJ)": -63.2, "PBE0-D3(BJ)": -74.0, "r²SCAN-D4": -96.5, "range": "33.3 kJ/mol, 44% of their mean size", "signs": "agree"}, "entropy_at_298_K_J_mol_K": -141.9, "parting": ["N–N 1.43 Å, order 1.08"], "forming": ["Co–N 2.08 Å, order 0.36", "Co–N 2.99 Å, order 0.00"], "charge_on_the_first_reactants_atoms_e": -0.23, "spin_on_them": 0.98}]}], "rates": {"°C": [100, 200, 300, 400], "log10_rate_constant_cm3_per_molecule_and_s": {"ωB97M-V": [-26.9, -24.9, -23.2, -21.9], "PW6B95-D3(BJ)": [-25.9, -24.1, -22.5, -21.3], "PBE0-D3(BJ)": [-25.4, -23.6, -22.2, -21.0], "r²SCAN-D4": [-17.2, -16.8, -16.4, -16.1], "CCSD(T)": [-19.8, -18.9, -18.2, -17.6], "range": [9.7, 8.1, 6.8, 5.8]}, "ωB97M-V_log10_chance_per_collision": [-17.5, -15.5, -13.9, -12.7], "ωB97M-V_limited_at_300_°C_by": "a saddle", "ωB97M-V_tunnelling_factor_at_the_highest_saddle": [170.0, 12.0, 4.4, 2.8]}, "doubts": ["A single product has to lose its energy in collisions, so at a reactor's low pressure the rate can be far lower, or the product may fall apart in another way.", "Some of these results are doubtful; see the notes after them."], "notes_on_the_results": {"doubts": ["CCSD(T) is unsure for Co(NH2)2(CO)3, whose T1 diagnostic is 0.052.", "CCSD(T) is unsure for the doublet saddle, whose T1 diagnostic is 0.065."]}, "run_times": ["search over shapes, conformers and spins, with the learned potential OrbMol-v2, 3 runs (6 to 13 atoms): 16 to 59 s each on 4 vCPUs (AMD EPYC, Intel Xeon).", "ωB97X-D3(BJ) relaxations and vibrations, and single points in four functionals, in PySCF (7 atoms): 1,132 s on 16 vCPUs (AMD EPYC).", "ωB97X-D3(BJ) relaxations and vibrations, and single points in four functionals, in PySCF (6 atoms): 35 s on 4 vCPUs (AMD EPYC).", "ωB97X-D3(BJ) relaxations and vibrations, and single points in four functionals, in PySCF (13 atoms): 3,979 s on 8 vCPUs (AMD EPYC).", "search for a reaction's path, with the learned potential OrbMol-v2, 3 runs (13 atoms): 320 to 868 s each on 16 vCPUs (AMD EPYC).", "ωB97X-D3(BJ) single points along a path, and a saddle search from its top, in PySCF (13 atoms): 6,103 s on 8 vCPUs (Intel Xeon).", "ωB97X-D3(BJ) saddle search and vibrations, and single points in four functionals, in PySCF (13 atoms): 5,855 s on 8 vCPUs (AMD EPYC).", "ωB97X-D3(BJ) relaxation of a complex, its vibrations, and single points in four functionals, in PySCF, 2 runs (13 atoms): 1,806 to 2,390 s each on 8 vCPUs (Intel Xeon).", "CCSD(T) in a triple-zeta basis, and MP2 in that and a quadruple-zeta one, in PySCF, 2 runs (13 atoms): 17,007 to 22,108 s each on 32 vCPUs (AMD EPYC).", "CCSD(T) in a triple-zeta basis, and MP2 in that and a quadruple-zeta one, in PySCF (7 atoms): 3,548 s on 16 vCPUs (AMD EPYC).", "CCSD(T) in a triple-zeta basis, and MP2 in that and a quadruple-zeta one, in PySCF (6 atoms): 22 s on 4 vCPUs (AMD EPYC)."]}